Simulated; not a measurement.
{"formula": "Y2S3", "space_group": "P2_1/m", "property": "orbital make-up of the electronic states", "method": {"name": "r²SCAN, with Löwdin's projections of the states", "program": "our DFT code", "known_error": "In our tests on 61 crystals, our DFT code and VASP agreed within 0.05 eV on a centre and 1 point on a share nine times in ten, but another choice of orbitals often changes a share by 10 to 60% of itself, and typically moves a centre by 0.1 eV, or by 0.3 for an early metal's d and 0.7 for a metal's p."}, "notes": ["Our DFT code projects the states on free atoms' orbitals, made orthogonal by Löwdin's method, and our own script averages over energy, so counts and shares are approximate.", "A shell's centre is the mean energy of the middle 80% of its filled states, over all its element's atoms, and its marks are the means around their 10% and 90% points. Its count includes its share of the bonds, so a formally empty shell has one too.", "Energies are from the valence-band top, and states are counted down to −17 eV. A shell may have gaps between its marks, so its centre is a mean and needn't be a level. Weight in a distant band can pull a mark far out, and the centre too.", "The shares of the highest filled and the lowest empty state are means over any states that are degenerate with them. Those within 0.3 eV can differ, since a flatter band nearby can outweigh that state.", "The rest of the states lies in shells that aren't named, such as most elements' outer s, or in no orbital, as between the atoms. Most metals' empty p shells aren't projected on, so their neighbours' counts and shares take in part of that weight.", "The d shell of Y is wide enough to take in part of the neighbours' states, so its weight in the filled states can be too high.", "The remaining notes are on the crystal's structure and ground state.", "A crystal with this formula and space group has been made, but this one began from another, predicted structure, and needn't have the same arrangement of atoms.", "The gap in r²SCAN is typically 20 to 30% too narrow, by our tests."], "caution": "The crystal's structure or ground state is in some doubt; see the notes after the results.", "structure": {"cell": {"a": 11.019, "b": 3.946, "c": 11.288, "beta": 108.66}, "sites": [["Y", "2e", 0.0441, 0.25, 0.1899], ["Y", "2e", 0.1612, 0.25, 0.5838], ["Y", "2e", 0.4327, 0.25, 0.3315], ["Y", "2e", 0.6826, 0.25, 0.0036], ["S", "2e", 0.1106, 0.25, 0.9622], ["S", "2e", 0.3984, 0.25, 0.5634], ["S", "2e", 0.477, 0.25, 0.1128], ["S", "2e", 0.7452, 0.25, 0.7768], ["S", "2e", 0.8094, 0.25, 0.2509], ["S", "2e", 0.9185, 0.25, 0.5982]], "relaxed_in": "r²SCAN", "starting_structure": "a guess, made by putting other elements into another crystal's structure, and relaxing or resizing it with learned potentials"}, "values": {"filled_shells": {"Y 4d": {"electrons_per_atom": 1.7, "centre_eV": null, "lower_mark_eV": null, "upper_mark_eV": -1.2}, "S 3p": {"electrons_per_atom": 4.8, "centre_eV": -2.17, "lower_mark_eV": -3.6, "upper_mark_eV": -0.9}}, "shares_within_0.3_eV_of_the_valence_band_top_percent": {"S 3p": 92, "Y 4d": 4, "the rest": 4}, "shares_within_0.3_eV_of_the_conduction_band_bottom_percent": {"Y 4d": 84, "S 3p": 11, "the rest": 6}, "shares_of_the_highest_filled_state_percent": {"S 3p": 96, "the rest": 3}, "shares_of_the_lowest_empty_state_percent": {"Y 4d": 81, "S 3p": 12, "the rest": 7}}, "ground_state": {"method": "r²SCAN", "program": "our DFT code", "energy_above_hull_meV_per_atom": 16, "magnetic_order": "none"}, "notes_on_the_results": {"notes": ["Part of Y 4d lies far down, among the s bands, which pull its lower mark down to −11.8 eV, and can pull its centre too, which comes out at −3.46 eV, so neither is given as a value.", "The remaining notes are on the crystal's structure and ground state.", "The crystal lies 16 meV per atom above another structure of this formula, one built by analogy with a form of Tm₂S₃, in space group Ia-3."]}, "run_times": {"this_property": ["Our DFT code, r²SCAN single point with density of states (20 atoms, 63 k-points, 504-point k-mesh for the density of states): 76 s on 16 vCPUs (Intel Xeon)."]}}